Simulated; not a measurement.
{"property": "nucleation of a metal on a surface: a small cluster, flat against heaped", "metal": "Al", "atoms": 4, "substrate": "bare C54-TiSi₂(001)", "series": ["Al clusters on bare C54-TiSi₂(001), by the number of atoms", "Clusters of 4 atoms on bare C54-TiSi₂(001), by the metal", "Clusters of 4 Al atoms, by the substrate"], "slab": "The slab was cut from the bulk crystal, with 4 atomic layers. The lowest 2 are held at the bulk's places. Its cell has 96 atoms. This four-layer slab takes a slight (2×1) distortion, which is calculated and not a measured one. This clean face is only metastable. ", "method": "Plane-wave PAW DFT, with a dipole correction, a 3×3 k-mesh and 0.15 eV of Gaussian smearing, from which the energies are extrapolated to none. r²SCAN+rVV10 (cutoff 450 eV) chose the structures. RPBE (420 eV) and PBEsol (420 eV) relaxed those again wherever they give a value, with no wider search. All are on r²SCAN+rVV10's lattice. In the DFT code each final energy had a search for lower electronic states with collinear spins, which doesn't try every magnetic order. There is no spin–orbit, zero-point or thermal term, and no vibrations were calculated. The free atom is in each method's lowest state, which needn't be the real atom's.", "search": "The learned potentials PET-MAD-S v1.6.0 and PET-OMat-S v1.0.0 (with D3) and a third one relaxed 470 random, grown and altered starts, and any that split or came within 4.3 Å of its periodic image was dropped. r²SCAN+rVV10 at 450 eV on a 2×2 k-mesh shifted off Γ began to relax 20 of their low structures, and went on with 7, of which 4 had the full settings. A potential also chose some of the relaxations' steps, but every structure here ends on DFT's own forces (at most 0.06 eV/Å, or 0.08 in the other relaxed methods).", "definitions": "A cluster is heaped if an atom sits on top of others, or stands over 1.2 Å above one and clearly further from the slab, so an upright one counts. Any other is called flat, and can be tilted, puckered or even three-dimensional. Either may be a saddle. One under which a bond of the slab has parted counts apart, as reacted. Reactions, alloying and defects weren't searched for. But for their difference, the energies are of the lower of flat and heaped, and a positive binding is a gain.", "known_errors": "This method missed our own marks against measurements. In r²SCAN+rVV10, dimers' binding on metals had a median error of 47% (0.09 eV; always guessing the measured median gives 34%), too strong in 6 of 14, with the right sign in 10 of 11 changes over 0.1 eV. Lone atoms' binding, nearly all on metals, had a median error of 26% (0.53 eV; always guessing the measured median gives 15%), too strong in 21 of 26, with the right sign in 48 of 62 changes over 0.1 eV. Whether the flat cluster of six is the lower gave the observed wetting in 50 of 59 pairs, and wrongly said 'wets' in 9 and 'does not wet' in 0, while guessing that metals alone are wetted gets 50. No nitride, silica or passivated face was among these. A search of twice the effort from another seed, on 25 random pairs of this sort, ended over 0.1 eV lower for 8 of 129 structures and as much higher for 1 (by at most 1.2 eV, or 11% of that one's binding against free atoms). It found 6 forms that the first hadn't, and missed 3. With a denser mesh (and a metal one layer thicker) or a wider sheet, the binding per atom of 12 clusters of four against free atoms moved by at most 0.09 eV (2%). Heaped less flat moved by at most 0.11 eV (10% of its mean size), but for one case whose new search missed the lowest heap, by 2.0 eV.", "doubts": ["Some of these results are doubtful; see the notes after them."], "energies_eV": {"heaped less flat, for the whole cluster (positive if flat is lower)": {"r²SCAN+rVV10": 1.35, "RPBE": 0.99, "PBEsol": 1.3}, "binding per atom, against lone adatoms": {"r²SCAN+rVV10": 0.42, "RPBE": 0.39, "PBEsol": 0.44}, "binding of the last atom, against a lone adatom": {"r²SCAN+rVV10": 0.45, "RPBE": 0.43, "PBEsol": 0.5}, "energy per atom over the bulk metal": {"r²SCAN+rVV10": -0.04, "RPBE": 0.02, "PBEsol": -0.02}, "binding per atom, against free atoms": {"r²SCAN+rVV10": 3.78, "RPBE": 3.14, "PBEsol": 3.83}, "binding against two clusters, of 2 and 2 atoms": {"r²SCAN+rVV10": 0.37, "RPBE": 0.3, "PBEsol": 0.4}}, "agreement_on_the_sign": {"heaped less flat, for the whole cluster (positive if flat is lower)": "all 3 methods agree", "binding per atom, against lone adatoms": "all 3 methods agree"}, "reacted_over_the_lowest_intact_in_r²SCAN+rVV10_eV": -0.04, "structures_in_r²SCAN+rVV10": {"surface_cell_ang": [[12.55, 0.0], [-1.76, 12.49]], "flat": {"shape": "planar", "raised_atoms": 0, "distances_between_neighbours_ang": [2.54, 2.6, 2.6, 2.61], "each_atom's_nearest_in_the_slab_ang": ["Si 2.39, Si 2.55", "Si 2.41, Si 2.55", "Si 2.46, Si 2.52, Ti 2.80", "Si 2.54, Si 2.64"], "heights_over_the_clean_slab's_highest_atom_but_H_ang": [1.9, 1.94, 1.96, 2.07], "largest_move_of_a_slab_atom_but_H_ang": 0.32, "atoms'_Hirshfeld_moments_muB": [0.0, 0.0, 0.0, 0.0], "moment_of_the_cell_muB": 0.0, "work_function_eV": 4.06, "binding_within_the_cluster_lifted_off_and_frozen_eV": 5.8, "binding_of_that_frozen_cluster_to_the_slab_eV": 9.32, "distance_to_its_periodic_image_ang": 8.0, "atoms_from_its_middle_ang": ["Al -0.41 -2.00 -0.07", "Al 2.03 -1.07 -0.02", "Al -1.63 2.50 -0.01", "Al 0.01 0.56 0.10"], "nearest_slab_atoms_ang": ["Si -1.43 -2.92 -2.03", "Si 3.44 -1.38 -1.95", "Si -3.16 2.23 -1.92", "Si -0.20 1.94 -2.02", "Si 0.56 -0.79 -2.10", "Ti -1.22 4.40 -2.04", "Ti 1.39 -3.36 -1.98", "Ti -2.11 -0.29 -1.94", "Ti 2.39 1.21 -2.02"]}, "heaped": {"shape": "three-dimensional", "raised_atoms": 1, "distances_between_neighbours_ang": [2.63, 2.64, 2.67, 2.69, 2.73, 2.76], "each_atom's_nearest_in_the_slab_ang": ["Si 2.40, Si 2.55", "Si 2.40, Si 2.56", "Si 4.30", "Si 2.47, Si 2.65"], "heights_over_the_clean_slab's_highest_atom_but_H_ang": [1.91, 1.96, 4.21, 2.1], "largest_move_of_a_slab_atom_but_H_ang": 0.28, "atoms'_Hirshfeld_moments_muB": [0.0, 0.0, 0.0, 0.0], "moment_of_the_cell_muB": 0.0, "work_function_eV": 4.25, "binding_within_the_cluster_lifted_off_and_frozen_eV": 6.25, "binding_of_that_frozen_cluster_to_the_slab_eV": 7.52, "distance_to_its_periodic_image_ang": 10.1, "atoms_from_its_middle_ang": ["Al -1.01 -1.14 -0.64", "Al 1.51 -0.32 -0.58", "Al 0.00 -0.01 1.67", "Al -0.50 1.47 -0.45"], "nearest_slab_atoms_ang": ["Si -2.01 -2.11 -2.58", "Si 2.87 -0.56 -2.55", "Si -0.96 2.69 -2.55", "Si 0.01 0.06 -2.63", "Ti 0.84 -2.54 -2.60", "Ti -2.71 0.54 -2.56", "Ti 1.84 2.04 -2.57"]}, "reacted": {"shape": "a line", "distances_between_neighbours_ang": [2.52, 2.55, 2.58], "each_atom's_nearest_in_the_slab_ang": ["Si 2.46, Si 2.48", "Si 2.45, Si 2.49", "Si 2.45, Si 2.51", "Si 2.45, Si 2.53"], "heights_over_the_clean_slab's_highest_atom_but_H_ang": [1.96, 1.92, 1.93, 2.01], "slab_bonds_parted": {"Si–Si": 1}, "largest_move_of_a_slab_atom_but_H_ang": 0.46, "atoms'_Hirshfeld_moments_muB": [0.0, 0.0, 0.0, 0.0], "moment_of_the_cell_muB": 1.3, "work_function_eV": 4.13, "distance_to_its_periodic_image_ang": 5.9, "atoms_from_its_middle_ang": ["Al -1.14 -0.57 0.01", "Al 1.24 0.27 -0.04", "Al -3.64 -1.12 -0.03", "Al 3.54 1.42 0.05"], "nearest_slab_atoms_ang": ["Si -4.35 -2.59 -1.85", "Si 2.02 1.57 -1.96", "Si 4.75 0.83 -2.00", "Si -2.49 -0.07 -1.99", "Si 0.29 -0.96 -1.98", "Ti -5.13 0.24 -2.01", "Ti 3.90 3.40 -1.98", "Ti 2.96 -1.20 -1.97", "Ti -1.64 -2.80 -1.97", "Ti -0.64 1.81 -1.99"]}}, "lone_adatom": {"binding_against_the_free_atom_eV": {"r²SCAN+rVV10": 3.36, "RPBE": 2.75, "PBEsol": 3.39}, "in_r²SCAN+rVV10": {"each_atom's_nearest_in_the_slab_ang": ["Si 2.41, Si 2.43"], "heights_over_the_clean_slab's_highest_atom_but_H_ang": [1.88], "largest_move_of_a_slab_atom_but_H_ang": 0.22, "bader_charge_e": 0.65, "atoms'_Hirshfeld_moments_muB": [0.0], "moment_of_the_cell_muB": 0.0, "work_function_eV": 4.09}}, "free_atom's_unpaired_electrons": {"r²SCAN+rVV10": 1.0, "RPBE": 1.0, "PBEsol": 1.0}, "bulk_metal_cohesive_energy_eV": {"r²SCAN+rVV10": 3.74, "RPBE": 3.16, "PBEsol": 3.81}, "clean_slab_in_r²SCAN+rVV10": {"work_function_eV": 3.84}, "other_runs": "Those of the lone adatom, the clean slab and the other references are in this pair's record of two atoms, and each smaller cluster's in its own.", "notes_on_the_results": {"doubts": ["With 1 Al a reacted structure lies lower in r²SCAN+rVV10, so the intact ones that the energies use are only metastable."]}, "run_times": ["relaxations with a learned potential, and not DFT, 5 runs (100 atoms): 1 to 14 s each on one shared H100.", "search for a cluster's structures on the learned potential PET-MAD-S v1.6.0 (100 atoms): 825 s on 8 vCPUs (AMD EPYC).", "search for a cluster's structures on the learned potential PET-OMat-S v1.0.0 (100 atoms): 376 s on 8 vCPUs (AMD EPYC).", "r²SCAN+rVV10 points of a first look at a cluster, in the DFT code, 6 runs (100 atoms): 10 to 11 s each on one H100.", "r²SCAN+rVV10 points of a first look at a cluster (first steps chosen on PET-MAD-S v1.6.0, corrected to them), in the DFT code, 7 runs (100 atoms): 18 to 28 s each on one H100.", "r²SCAN+rVV10 points of a first look at a cluster (first steps chosen on PET-OMat-S v1.0.0, corrected to them), in the DFT code, 7 runs (100 atoms): 16 to 24 s each on one H100.", "r²SCAN+rVV10 points that relax a cluster (first steps chosen on PET-MAD-S v1.6.0, corrected to them), in the DFT code, 3 runs (100 atoms): 14 to 16 s each on one H100.", "r²SCAN+rVV10 points that relax a cluster (first steps chosen on PET-OMat-S v1.0.0, corrected to them), in the DFT code, 3 runs (100 atoms): 14 to 29 s each on one H100.", "r²SCAN+rVV10 points that relax a cluster, with the search for lower states (first steps chosen on PET-MAD-S v1.6.0, corrected to them), in the DFT code, 2 runs (100 atoms): 60 to 73 s each on one H100.", "r²SCAN+rVV10 points that relax a cluster, with the search for lower states, in the DFT code (100 atoms): 78 s on one H100.", "r²SCAN+rVV10 points that relax a cluster, with the search for lower states (first steps chosen on PET-OMat-S v1.0.0, corrected to them), in the DFT code (100 atoms): 58 s on one H100.", "RPBE points that relax a cluster, with the search for lower states (first steps chosen on PET-MAD-S v1.6.0, corrected to them), in the DFT code, 2 runs (100 atoms): 33 to 46 s each on one H100.", "PBEsol points that relax a cluster, with the search for lower states (first steps chosen on PET-MAD-S v1.6.0, corrected to them), in the DFT code, 2 runs (100 atoms): 33 s each on one H100.", "r²SCAN+rVV10 single points of a cluster lifted off its slab, with the search for lower states, in the DFT code, 2 runs (4 atoms): 11 s each on one H100."]}